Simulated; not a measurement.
{"series": "Adsorption of the secondary amines on TiN(111), with a full layer of NH in the places of the next N", "what_changes": "the alkyl groups", "about": "These values are gathered from the members' own records, and the series may have further members that aren't given here. A pair of members is compared in the methods that have both. The methods disagree on it if two put it in opposite orders, each by more than any stated margin, and it's otherwise too close to tell if one is within that margin. Signs are counted likewise. A percentage is null where the mean size is within the margin. Agreement between methods doesn't show that they're right.", "quantities": [{"quantity": "adsorption energy, in eV", "methods_and_checks": ["Plane-wave PAW DFT, with one adsorbate in a periodic slab's cell. A learned potential proposed the poses, r²SCAN+rVV10 relaxed the best, and the other functionals took its lowest structure, which they relaxed again on metals and left as it was elsewhere, so another form may be lower in them. Each value is for the lowest structure found in which the adsorbate stays whole, counted from the clean slab and the free adsorbate, and is negative for binding. A member that reacted in every start, or in effect in its lowest structure, is missing. Reactions weren't searched for and no barrier was calculated, so a member with no remark on a lower product may be only metastable too. Members can also differ in their cell, as each one's coverage shows, and unlike surfaces in their slab's thickness and in how fully they're ended."], "members": [{"member": "HNMe2", "note": "1.1 per nm²; no bond to the surface; its class is unchecked against measurements", "r²SCAN+rVV10": -0.43, "rev-vdW-DF2": -0.36, "vdW-DF2": -0.35}, {"member": "HNEtMe", "note": "1.1 per nm²; no bond to the surface; its class is unchecked against measurements", "r²SCAN+rVV10": -0.48, "rev-vdW-DF2": -0.4, "vdW-DF2": -0.41}, {"member": "HNEt2", "note": "1.1 per nm²; no bond to the surface; its class is unchecked against measurements", "r²SCAN+rVV10": -0.53, "rev-vdW-DF2": -0.45, "vdW-DF2": -0.46}], "agreement": {"margin": 0.05, "all methods": {"on_each_member's_sign": {"agree": 3, "disagree": 0}, "on_each_pair's_order": {"agree": 1, "disagree": 0, "too_close_to_tell": 2}}, "rev-vdW-DF2 against r²SCAN+rVV10": {"on_each_member's_sign": {"agree": 3, "disagree": 0}, "on_each_pair's_order": {"agree": 1, "disagree": 0, "too_close_to_tell": 2}, "mean_difference": 0.0767, "mean_absolute_difference_as_percent_of_the_mean_size": 16.0, "mean_absolute_difference_in_changes_between_members_as_percent_of_their_mean_size": 10.0}, "vdW-DF2 against r²SCAN+rVV10": {"on_each_member's_sign": {"agree": 3, "disagree": 0}, "on_each_pair's_order": {"agree": 1, "disagree": 0, "too_close_to_tell": 2}, "mean_difference": 0.0733, "mean_absolute_difference_as_percent_of_the_mean_size": 15.3, "mean_absolute_difference_in_changes_between_members_as_percent_of_their_mean_size": 10.0}}}]}